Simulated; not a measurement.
{"material": "Pnma PtSi(100) on P6₃cm YInO₃(11-20)", "family": "metals on semiconductors and insulators", "design": {"substrate": "YInO3", "film": "PtSi", "fit": 1}, "method": "One abrupt interface between two stoichiometric slabs in vacuum, at 0 K, with the film strained to the substrate. Indices are on the axes of each space group's standard setting. Each crystal was relaxed beforehand in r²SCAN+rVV10 in VASP. The learned potential PET-MAD ranked its faces and endings, and with D3 chose the arrangement, and but for magnetic metals and some other magnets set the film's thinning and inner displacements and each slab's far face, which DFT holds as they are. r²SCAN+rVV10 in our DFT code (PAW, 480 eV, dipole correction) relaxed up to 6 Å on each side of the interface, and the same atoms of each slab alone, for up to three pairs of endings. The values are those of the pair with the highest work of separation less the cost of its two cuts, which is the potential's less what the bare slabs gain in DFT. Band edges are those of the unstrained bulk crystals in HSE06, plus any spin–orbit shift from r²SCAN in VASP, lined up by the atoms' potentials in each slab's middle, and followed to the interface along any field there.", "check_against_measurements": {"summary": "The barriers were compared with published measurements on 249 pairs, whatever face was measured and with a pair's two barriers related by its measured gap, and were 0.45 eV off for electrons and 0.53 for holes (root mean square), with the largest misses on wide gaps. Their differences between two substrates under one metal beat predicting none, though for electrons only narrowly without the gaps of over 5 eV, but those between two metals on one substrate didn't: they were 0.44 eV off against 0.38, though 70% of those measured at 0.2 eV or more had the right sign. The works were compared with those of 62 pairs, mostly from liquid drops on ceramics or glass and then raised by 28% (the median by which the solid metals' calculated surface energies exceed their liquids' measured surface tensions), and were 0.76 J/m² too high on average, most of all on nitrides, SiC and diamond, and their differences were worse than predicting none (1.04 against 0.54 J/m²). The dipole is unchecked. Where two metals' barriers were calculated to differ by 0.65 eV or more, the measured difference was typically a third of that, so a ranking of metals is the calculation's, and may not hold in real contacts. The 25 electron barriers that were calculated at 0.6 eV or less, with 1.5 eV or more for holes, were 0.5 eV too low on average. About a fifth of the library was added after this comparison: most of its magnets, ordered alloys and semimetals, every crystal of over 24 atoms, and those with Pr, Nd or a noble gas. Eleven electron barriers with those metals, seven of them Cr's, were then 0.77 eV off, or 0.43 without Cr on BN, which was 2.2 eV too low. Three more were stopped unfinished.", "properties": {"electron barrier": {"bar": "missed, with an error in a change of substrate of 0.63 eV, against a bar of 0.40 and 1.31 for predicting no change", "least_change_taken_as_resolved": "0.65 eV"}, "hole barrier": {"bar": "missed, with an error in a change of substrate of 0.80 eV, against a bar of 0.40 and 1.71 for predicting no change", "least_change_taken_as_resolved": "0.8 eV"}}, "failed": {"a barrier's change between two metals on one substrate": "an error of 0.44 eV, against a bar of 0.40 and 0.38 for predicting no change", "work of separation": "an error in a change of 1.04 J/m², against a bar of 0.45 and 0.54 for predicting no change"}}, "known_limit": "Against measurements of liquid metals on crystals with a gap, this method's works of separation did worse than predicting no change. They are those of ideal, clean faces, and can be many times the measured ones, above all on diamond, SiC and nitrides.", "warnings": ["Only those faces of YInO₃ that have small cells were tried, so it may have one of lower energy.", "Nothing tests how far the two crystals would react in time, or whether this interface could be grown. Other faces, endings or oxygen contents can give very different values."], "caution": "Some of these results are doubtful; see the notes after them.", "substrate": {"formula": "YInO3", "space_group": "P6_3cm", "lattice_lengths_A": [6.275, 6.275, 12.263], "face": "(11-20)", "cells_in_the_ending": 1, "outer_planes_before_relaxing": "In₃O₅, O at 0.4 Å, Y₆O₆ at 1.2 Å, In₃O₅ at 2.2 Å", "on_the_relaxed_bare_face": "each element's outermost atom lies at a depth of 0.0 Å for O, 0.2 Å for In and 1.2 Å for Y", "hse06_gap_eV": 3.57, "r2scan_rvv10_gap_without_spin_orbit_coupling_eV": 2.59, "spin_orbit_coupling_included": true, "bare_ionisation_energy_eV": 6.85, "bare_electron_affinity_eV": 3.27}, "film": {"formula": "PtSi", "space_group": "Pnma", "lattice_lengths_A": [5.611, 3.606, 5.932], "face": "(100)", "cells_in_the_ending": 1, "outer_planes_before_relaxing": "Si, Pt₂ at 1.0 Å, Si at 2.0 Å, Si at 2.8 Å", "on_the_relaxed_bare_face": "each element's outermost atom lies at a depth of 0.0 Å for Si and 0.8 Å for Pt", "note": "The lattice lengths are the unstrained crystal's, and the bare levels the strained film's.", "bare_work_function_eV": 5.09}, "fit": "6 cells of PtSi(100) on 1 of YInO₃(11-20), with [010] along [1-100], in 133.3 Å² and 300 atoms; the film is strained by +3.4% and +0.5% in the plane and −1.8% along its normal", "values": {"electron_barrier_eV": 0.13, "hole_barrier_eV": 3.44, "work_of_separation_J_per_m2": 2.33, "shortest_distance_across_A": 1.66, "interface_dipole_eV": 1.68}, "standard_errors": {"electron_barrier_eV": 0.2, "hole_barrier_eV": 0.2, "interface_dipole_eV": 0.2}, "definitions": {"electron_barrier_eV": "The substrate's conduction edge less the Fermi level.", "hole_barrier_eV": "The Fermi level less the substrate's valence edge.", "work_of_separation_J_per_m2": "The energy to part the interface into two relaxed slabs, with the film still strained.", "shortest_distance_across_A": "The shortest distance between an atom of the substrate and one of the film.", "interface_dipole_eV": "How far joining raises the film's levels against the substrate's, from where a common vacuum level puts them.", "standard_errors": "Rough allowances for tied endings, a field in a slab, charge in r²SCAN's bands or a semimetal's gap on the k-mesh. They aren't statistical, and leave out the method's own error."}, "search": ["the learned potential PET-MAD, with D3's dispersion, relaxed 32 placings, and has a work of separation of 2.32 J/m² for this one", "YInO₃ ends, before relaxing and in one cell of its face, in In₃O₅, O at 0.4 Å, Y₆O₆ at 1.2 Å, In₃O₅ at 2.2 Å", "PtSi ends, before relaxing and in one cell of its face, in Si, Pt₂ at 1.0 Å, Si at 2.0 Å, Si at 2.8 Å"], "other_endings": [], "bonding": "shortest distance across 1.66 Å (Si–O, the film's atom first); contacts within 1.17 times their covalent radii and 0.7 Å of both atoms' shortest: Si–O 4.5 per nm² at 1.66–1.68 Å, Pt–In 2.3 per nm² at 2.60 Å, Pt–Y 1.5 per nm² at 3.74 Å", "structure": {"cell_A": [[10.869, 0.0, 0.0], [0.0, 12.263, 0.0], [0.0, 0.0, 46.08]], "symbols": "O O O In In In O O O Y Y Y Y Y Y O O O O O O O O O In In In O O O O O O In In In O O O Y Y Y Y Y Y O O O O O O O O O In In In O O O O O O In In In O O O Y Y Y Y Y Y O O O O O O O O O In In In O O O O O O In In In O O O Y Y Y Y Y Y O O O O O O O O O In In In O O O O O O In In In O O O Y Y Y Y Y Y O O O O O O O O O In In In O O O O O O In In In O O O Y Y Y Y Y Y O O O O O O O O O In In In O O O Si Pt Pt Si Si Pt Pt Si Si Pt Pt Si Si Pt Pt Si Si Pt Pt Si Si Pt Pt Si Si Pt Pt Si Si Pt Pt Si Si Pt Pt Si Si Pt Pt Si Si Pt Pt Si Si Pt Pt Si Si Pt Pt Si Si Pt Pt Si Si Pt Pt Si Si Pt Pt Si Si Pt Pt Si Si Pt Pt Si Si Pt Pt Si Si Pt Pt Si Si Pt Pt Si Si Pt Pt Si Si Pt Pt Si Si Pt Pt Si Si Pt Pt Si Si Pt Pt Si Si Pt Pt Si Si Pt Pt Si Si Pt Pt Si Si Pt Pt Si", "substrate_atoms": 180, "positions_from_the_learned_potential_A": [[0.0, 7.45, 6.8], [7.38, 11.36, 6.95], [3.5, 11.36, 6.94], [0.0, 9.47, 7.06], [7.25, 9.35, 7.06], [3.63, 9.35, 7.06], [7.14, 7.33, 6.98], [3.74, 7.34, 6.98], [0.0, 11.48, 7.09], [5.44, 12.05, 8.11], [5.44, 6.12, 8.03], [1.85, 0.36, 8.06], [9.1, 6.65, 8.06], [9.02, 0.36, 8.06], [1.78, 6.65, 8.06], [5.44, 3.82, 8.01], [5.44, 9.69, 8.11], [1.82, 2.72, 7.98], [9.07, 9.06, 8.11], [9.05, 2.72, 7.98], [1.81, 9.06, 8.1], [0.0, 5.35, 8.78], [3.85, 1.12, 8.93], [7.02, 1.12, 8.93], [3.62, 3.26, 8.88], [7.25, 3.26, 8.88], [0.0, 3.21, 8.87], [3.39, 5.39, 9.06], [7.48, 5.39, 9.06], [0.0, 1.06, 9.19], [5.44, 7.25, 9.92], [2.0, 11.48, 10.0], [8.87, 11.48, 10.0], [5.44, 9.35, 10.17], [1.82, 9.41, 10.16], [9.05, 9.41, 10.16], [1.63, 7.3, 10.19], [9.24, 7.3, 10.19], [5.44, 11.43, 10.29], [0.0, 12.23, 11.12], [0.0, 6.01, 11.11], [7.24, 0.44, 11.12], [3.61, 6.46, 11.12], [3.63, 0.44, 11.12], [7.26, 6.46, 11.12], [0.0, 3.62, 11.06], [0.0, 9.81, 11.13], [7.25, 2.94, 11.07], [3.62, 9.0, 11.14], [3.62, 2.94, 11.07], [7.25, 9.0, 11.14], [5.43, 5.33, 11.97], [9.21, 1.15, 12.07], [1.66, 1.15, 12.07], [9.06, 3.25, 12.16], [1.81, 3.25, 12.16], [5.43, 3.25, 12.16], [8.9, 5.33, 12.25], [1.97, 5.33, 12.25], [5.43, 1.15, 12.33], [0.0, 7.28, 13.03], [7.4, 11.46, 13.11], [3.46, 11.46, 13.11], [0.0, 9.38, 13.2], [7.25, 9.38, 13.2], [3.62, 9.38, 13.2], [7.1, 7.28, 13.29], [3.77, 7.28, 13.29], [0.0, 11.46, 13.39], [5.43, 12.2, 14.25], [5.43, 6.07, 14.25], [1.81, 0.37, 14.25], [9.06, 6.51, 14.25], [9.06, 0.37, 14.25], [1.81, 6.51, 14.25], [5.43, 3.65, 14.25], [5.43, 9.78, 14.25], [1.81, 2.91, 14.25], [9.06, 9.04, 14.25], [9.06, 2.91, 14.25], [1.81, 9.04, 14.25], [0.0, 5.33, 15.11], [3.77, 1.15, 15.21], [7.1, 1.15, 15.21], [3.62, 3.25, 15.3], [7.25, 3.25, 15.3], [0.0, 3.25, 15.3], [3.46, 5.33, 15.39], [7.4, 5.33, 15.39], [0.0, 1.15, 15.47], [5.43, 7.28, 16.17], [1.97, 11.46, 16.25], [8.9, 11.46, 16.25], [5.43, 9.38, 16.34], [1.81, 9.38, 16.34], [9.06, 9.38, 16.34], [1.66, 7.28, 16.43], [9.21, 7.28, 16.43], [5.43, 11.46, 16.52], [0.0, 12.2, 17.39], [0.0, 6.07, 17.39], [7.25, 0.37, 17.39], [3.62, 6.51, 17.39], [3.62, 0.37, 17.39], [7.25, 6.51, 17.39], [0.0, 3.65, 17.39], [0.0, 9.78, 17.39], [7.25, 2.91, 17.39], [3.62, 9.04, 17.39], [3.62, 2.91, 17.39], [7.25, 9.04, 17.39], [5.43, 5.33, 18.25], [9.21, 1.15, 18.35], [1.66, 1.15, 18.35], [9.06, 3.25, 18.43], [1.81, 3.25, 18.43], [5.43, 3.25, 18.43], [8.9, 5.33, 18.52], [1.97, 5.33, 18.52], [5.43, 1.15, 18.61], [0.0, 7.28, 19.3], [7.4, 11.46, 19.39], [3.46, 11.46, 19.39], [0.0, 9.38, 19.48], [7.25, 9.38, 19.48], [3.62, 9.38, 19.48], [7.1, 7.27, 19.59], [3.77, 7.27, 19.6], [0.0, 11.47, 19.68], [5.43, 12.17, 20.43], [5.43, 6.04, 20.5], [1.81, 0.4, 20.46], [9.06, 6.51, 20.48], [9.06, 0.4, 20.46], [1.81, 6.51, 20.48], [5.44, 3.63, 20.58], [5.43, 9.76, 20.49], [1.82, 2.92, 20.57], [9.06, 9.04, 20.5], [9.05, 2.92, 20.57], [1.81, 9.04, 20.5], [10.87, 5.27, 21.44], [3.79, 1.19, 21.48], [7.08, 1.19, 21.48], [3.62, 3.28, 21.69], [7.25, 3.28, 21.69], [10.87, 3.21, 21.66], [3.45, 5.34, 21.78], [7.41, 5.34, 21.78], [10.87, 1.12, 21.78], [5.43, 7.26, 22.36], [2.01, 11.49, 22.42], [8.86, 11.49, 22.42], [5.43, 9.38, 22.6], [1.8, 9.38, 22.6], [9.07, 9.38, 22.6], [1.59, 7.27, 22.64], [9.28, 7.27, 22.64], [5.44, 11.49, 22.66], [10.87, 12.01, 23.47], [0.0, 6.04, 23.51], [7.24, 0.29, 23.45], [3.6, 6.76, 23.56], [3.63, 0.29, 23.45], [7.27, 6.76, 23.56], [0.0, 3.51, 23.83], [10.87, 9.84, 23.49], [7.28, 2.75, 23.83], [3.62, 9.02, 23.52], [3.6, 2.75, 23.83], [7.25, 9.02, 23.52], [5.43, 5.94, 24.78], [9.14, 0.54, 24.82], [1.73, 0.55, 24.82], [9.07, 3.1, 25.07], [1.8, 3.09, 25.08], [5.43, 2.95, 25.11], [8.94, 5.67, 24.83], [1.92, 5.68, 24.83], [5.44, 0.6, 24.91], [7.24, 5.24, 39.28], [9.05, 3.92, 38.46], [7.24, 1.36, 38.36], [9.05, 0.09, 37.51], [7.24, 3.19, 36.77], [9.05, 4.58, 35.66], [7.25, 0.86, 35.59], [9.06, 2.24, 34.72], [7.24, 5.26, 33.9], [9.05, 3.88, 32.93], [7.24, 1.48, 32.89], [9.05, 0.1, 31.91], [7.23, 3.13, 31.14], [9.05, 4.5, 30.23], [7.23, 0.76, 30.17], [9.05, 2.15, 29.2], [7.25, 5.31, 28.3], [9.04, 3.92, 27.54], [7.26, 1.49, 27.41], [9.08, 0.23, 26.47], [7.24, 11.37, 39.28], [9.05, 10.05, 38.46], [7.24, 7.49, 38.36], [9.05, 6.22, 37.51], [7.24, 9.32, 36.77], [9.05, 10.71, 35.66], [7.25, 6.99, 35.59], [9.06, 8.37, 34.72], [7.24, 11.39, 33.9], [9.05, 10.01, 32.93], [7.24, 7.61, 32.89], [9.05, 6.23, 31.91], [7.23, 9.26, 31.09], [9.03, 10.62, 30.23], [7.24, 6.94, 30.13], [9.06, 8.34, 29.01], [7.26, 11.44, 28.27], [9.08, 10.23, 27.41], [7.27, 7.52, 27.29], [9.03, 6.18, 26.41], [10.87, 5.24, 39.28], [1.81, 3.92, 38.46], [10.86, 1.36, 38.36], [1.81, 0.09, 37.51], [10.87, 3.19, 36.77], [1.81, 4.58, 35.66], [0.0, 0.86, 35.59], [1.81, 2.24, 34.72], [10.87, 5.26, 33.9], [1.81, 3.88, 32.93], [10.86, 1.48, 32.89], [1.8, 0.1, 31.91], [10.86, 3.13, 31.14], [1.79, 4.5, 30.23], [10.86, 0.76, 30.16], [1.81, 2.15, 29.2], [0.0, 5.28, 28.3], [1.83, 3.92, 27.54], [0.0, 1.55, 27.39], [1.8, 0.23, 26.47], [10.87, 11.37, 39.28], [1.81, 10.05, 38.46], [10.86, 7.49, 38.36], [1.81, 6.22, 37.51], [10.87, 9.32, 36.77], [1.81, 10.71, 35.66], [0.0, 6.99, 35.59], [1.81, 8.37, 34.72], [10.87, 11.39, 33.9], [1.81, 10.01, 32.93], [10.86, 7.61, 32.89], [1.8, 6.23, 31.91], [10.85, 9.26, 31.09], [1.79, 10.62, 30.23], [10.86, 6.94, 30.11], [1.79, 8.34, 29.01], [0.01, 11.48, 28.25], [1.8, 10.23, 27.41], [10.86, 7.45, 27.25], [1.83, 6.19, 26.41], [3.62, 5.24, 39.28], [5.43, 3.92, 38.46], [3.61, 1.36, 38.36], [5.43, 0.09, 37.51], [3.62, 3.19, 36.77], [5.43, 4.58, 35.66], [3.63, 0.86, 35.59], [5.44, 2.24, 34.72], [3.62, 5.26, 33.9], [5.43, 3.88, 32.93], [3.62, 1.48, 32.89], [5.43, 0.1, 31.91], [3.62, 3.13, 31.14], [5.42, 4.5, 30.2], [3.62, 0.76, 30.17], [5.43, 2.17, 29.17], [3.62, 5.31, 28.29], [5.44, 3.97, 27.5], [3.61, 1.49, 27.41], [5.44, 0.19, 26.53], [3.62, 11.37, 39.28], [5.43, 10.05, 38.46], [3.61, 7.49, 38.36], [5.43, 6.22, 37.51], [3.62, 9.32, 36.77], [5.43, 10.71, 35.66], [3.63, 6.99, 35.59], [5.44, 8.37, 34.72], [3.62, 11.39, 33.9], [5.43, 10.01, 32.93], [3.62, 7.61, 32.89], [5.43, 6.23, 31.91], [3.6, 9.26, 31.09], [5.41, 10.62, 30.23], [3.61, 6.94, 30.13], [5.43, 8.32, 29.02], [3.62, 11.44, 28.28], [5.44, 10.2, 27.44], [3.6, 7.52, 27.29], [5.43, 6.27, 26.4]], "relaxed_positions_A": [[0.0, 7.45, 6.8], [7.38, 11.36, 6.95], [3.5, 11.36, 6.94], [0.0, 9.47, 7.06], [7.25, 9.35, 7.06], [3.63, 9.35, 7.06], [7.14, 7.33, 6.98], [3.74, 7.34, 6.98], [0.0, 11.48, 7.09], [5.44, 12.05, 8.11], [5.44, 6.12, 8.03], [1.85, 0.36, 8.06], [9.1, 6.65, 8.06], [9.02, 0.36, 8.06], [1.78, 6.65, 8.06], [5.44, 3.82, 8.01], [5.44, 9.69, 8.11], [1.82, 2.72, 7.98], [9.07, 9.06, 8.11], [9.05, 2.72, 7.98], [1.81, 9.06, 8.1], [0.0, 5.35, 8.78], [3.85, 1.12, 8.93], [7.02, 1.12, 8.93], [3.62, 3.26, 8.88], [7.25, 3.26, 8.88], [0.0, 3.21, 8.87], [3.39, 5.39, 9.06], [7.48, 5.39, 9.06], [0.0, 1.06, 9.19], [5.44, 7.25, 9.92], [2.0, 11.48, 10.0], [8.87, 11.48, 10.0], [5.44, 9.35, 10.17], [1.82, 9.41, 10.16], [9.05, 9.41, 10.16], [1.63, 7.3, 10.19], [9.24, 7.3, 10.19], [5.44, 11.43, 10.29], [0.0, 12.23, 11.12], [0.0, 6.01, 11.11], [7.24, 0.44, 11.12], [3.61, 6.46, 11.12], [3.63, 0.44, 11.12], [7.26, 6.46, 11.12], [0.0, 3.62, 11.06], [0.0, 9.81, 11.13], [7.25, 2.94, 11.07], [3.62, 9.0, 11.14], [3.62, 2.94, 11.07], [7.25, 9.0, 11.14], [5.43, 5.33, 11.97], [9.21, 1.15, 12.07], [1.66, 1.15, 12.07], [9.06, 3.25, 12.16], [1.81, 3.25, 12.16], [5.43, 3.25, 12.16], [8.9, 5.33, 12.25], [1.97, 5.33, 12.25], [5.43, 1.15, 12.33], [0.0, 7.28, 13.03], [7.4, 11.46, 13.11], [3.46, 11.46, 13.11], [0.0, 9.38, 13.2], [7.25, 9.38, 13.2], [3.62, 9.38, 13.2], [7.1, 7.28, 13.29], [3.77, 7.28, 13.29], [0.0, 11.46, 13.39], [5.43, 12.2, 14.25], [5.43, 6.07, 14.25], [1.81, 0.37, 14.25], [9.06, 6.51, 14.25], [9.06, 0.37, 14.25], [1.81, 6.51, 14.25], [5.43, 3.65, 14.25], [5.43, 9.78, 14.25], [1.81, 2.91, 14.25], [9.06, 9.04, 14.25], [9.06, 2.91, 14.25], [1.81, 9.04, 14.25], [0.0, 5.33, 15.11], [3.77, 1.15, 15.21], [7.1, 1.15, 15.21], [3.62, 3.25, 15.3], [7.25, 3.25, 15.3], [0.0, 3.25, 15.3], [3.46, 5.33, 15.39], [7.4, 5.33, 15.39], [0.0, 1.15, 15.47], [5.43, 7.28, 16.17], [1.97, 11.46, 16.25], [8.9, 11.46, 16.25], [5.43, 9.38, 16.34], [1.81, 9.38, 16.34], [9.06, 9.38, 16.34], [1.66, 7.28, 16.43], [9.21, 7.28, 16.43], [5.43, 11.46, 16.52], [0.0, 12.2, 17.39], [0.0, 6.07, 17.39], [7.25, 0.37, 17.39], [3.62, 6.51, 17.39], [3.62, 0.37, 17.39], [7.25, 6.51, 17.39], [0.0, 3.65, 17.39], [0.0, 9.78, 17.39], [7.25, 2.91, 17.39], [3.62, 9.04, 17.39], [3.62, 2.91, 17.39], [7.25, 9.04, 17.39], [5.43, 5.33, 18.25], [9.21, 1.15, 18.35], [1.66, 1.15, 18.35], [9.06, 3.25, 18.43], [1.81, 3.25, 18.43], [5.43, 3.25, 18.43], [8.9, 5.33, 18.52], [1.97, 5.33, 18.52], [5.43, 1.15, 18.61], [0.0, 7.28, 19.3], [7.4, 11.46, 19.39], [3.46, 11.46, 19.39], [0.0, 9.38, 19.48], [7.25, 9.38, 19.48], [3.62, 9.38, 19.48], [7.1, 7.27, 19.56], [3.77, 7.27, 19.56], [-0.0, 11.48, 19.64], [5.43, 12.18, 20.46], [5.43, 6.05, 20.52], [1.82, 0.4, 20.47], [9.06, 6.52, 20.5], [9.05, 0.4, 20.47], [1.81, 6.52, 20.5], [5.43, 3.64, 20.57], [5.43, 9.77, 20.49], [1.81, 2.92, 20.56], [9.06, 9.04, 20.5], [9.05, 2.92, 20.56], [1.81, 9.04, 20.5], [10.87, 5.28, 21.42], [3.79, 1.18, 21.46], [7.08, 1.18, 21.46], [3.62, 3.28, 21.69], [7.25, 3.28, 21.69], [10.87, 3.21, 21.66], [3.46, 5.36, 21.75], [7.41, 5.36, 21.75], [10.87, 1.11, 21.76], [5.43, 7.27, 22.35], [2.02, 11.48, 22.4], [8.85, 11.48, 22.4], [5.43, 9.39, 22.63], [1.8, 9.38, 22.63], [9.06, 9.38, 22.63], [1.59, 7.27, 22.63], [9.28, 7.27, 22.63], [5.43, 11.49, 22.65], [10.87, 12.02, 23.48], [-0.0, 6.04, 23.53], [7.24, 0.31, 23.46], [3.61, 6.75, 23.58], [3.63, 0.31, 23.46], [7.26, 6.75, 23.58], [-0.0, 3.52, 23.81], [10.87, 9.85, 23.49], [7.28, 2.74, 23.8], [3.62, 9.01, 23.53], [3.59, 2.74, 23.8], [7.25, 9.01, 23.53], [5.43, 5.9, 24.72], [9.14, 0.58, 24.78], [1.72, 0.58, 24.78], [9.06, 3.11, 25.07], [1.81, 3.1, 25.07], [5.43, 2.97, 25.11], [8.93, 5.64, 24.77], [1.94, 5.64, 24.77], [5.43, 0.63, 24.87], [7.24, 5.25, 39.29], [9.05, 3.93, 38.47], [7.24, 1.37, 38.37], [9.05, 0.1, 37.52], [7.24, 3.2, 36.78], [9.05, 4.59, 35.67], [7.25, 0.87, 35.6], [9.06, 2.25, 34.72], [7.24, 5.27, 33.91], [9.05, 3.89, 32.94], [7.24, 1.49, 32.89], [9.05, 0.11, 31.92], [7.23, 3.15, 31.15], [9.05, 4.52, 30.24], [7.24, 0.77, 30.19], [9.05, 2.16, 29.23], [7.25, 5.27, 28.32], [9.05, 3.93, 27.54], [7.26, 1.49, 27.41], [9.08, 0.25, 26.43], [7.24, 11.38, 39.29], [9.05, 10.06, 38.47], [7.24, 7.5, 38.37], [9.05, 6.23, 37.52], [7.24, 9.33, 36.78], [9.05, 10.72, 35.67], [7.25, 7.0, 35.6], [9.06, 8.38, 34.72], [7.24, 11.4, 33.91], [9.05, 10.02, 32.94], [7.24, 7.62, 32.89], [9.05, 6.24, 31.92], [7.24, 9.26, 31.08], [9.04, 10.62, 30.26], [7.24, 6.93, 30.13], [9.07, 8.32, 28.96], [7.26, 11.47, 28.29], [9.07, 10.29, 27.45], [7.26, 7.42, 27.26], [9.02, 6.1, 26.37], [10.87, 5.25, 39.29], [1.81, 3.93, 38.47], [10.86, 1.37, 38.37], [1.81, 0.1, 37.52], [10.87, 3.2, 36.78], [1.81, 4.59, 35.67], [0.0, 0.87, 35.6], [1.81, 2.25, 34.72], [10.87, 5.27, 33.91], [1.81, 3.89, 32.94], [10.86, 1.49, 32.89], [1.8, 0.11, 31.92], [10.86, 3.16, 31.15], [1.81, 4.52, 30.24], [10.86, 0.77, 30.2], [1.81, 2.16, 29.23], [-0.0, 5.25, 28.31], [1.82, 3.93, 27.54], [0.0, 1.52, 27.41], [1.79, 0.25, 26.43], [10.87, 11.38, 39.29], [1.81, 10.06, 38.47], [10.86, 7.5, 38.37], [1.81, 6.23, 37.52], [10.87, 9.33, 36.78], [1.81, 10.72, 35.67], [0.0, 7.0, 35.6], [1.81, 8.38, 34.72], [10.87, 11.4, 33.91], [1.81, 10.02, 32.94], [10.86, 7.62, 32.89], [1.8, 6.24, 31.92], [10.86, 9.25, 31.07], [1.8, 10.62, 30.26], [10.86, 6.93, 30.1], [1.8, 8.32, 28.96], [0.0, 11.5, 28.28], [1.8, 10.29, 27.45], [10.87, 7.36, 27.19], [1.85, 6.1, 26.37], [3.62, 5.25, 39.29], [5.43, 3.93, 38.47], [3.61, 1.37, 38.37], [5.43, 0.1, 37.52], [3.62, 3.2, 36.78], [5.43, 4.59, 35.67], [3.63, 0.87, 35.6], [5.44, 2.25, 34.72], [3.62, 5.27, 33.91], [5.43, 3.89, 32.94], [3.62, 1.49, 32.89], [5.43, 0.11, 31.92], [3.62, 3.15, 31.15], [5.43, 4.52, 30.22], [3.62, 0.77, 30.19], [5.43, 2.17, 29.2], [3.62, 5.27, 28.32], [5.43, 3.97, 27.51], [3.61, 1.49, 27.41], [5.43, 0.22, 26.49], [3.62, 11.38, 39.29], [5.43, 10.06, 38.47], [3.61, 7.5, 38.37], [5.43, 6.23, 37.52], [3.62, 9.33, 36.78], [5.43, 10.72, 35.67], [3.63, 7.0, 35.6], [5.44, 8.38, 34.72], [3.62, 11.4, 33.91], [5.43, 10.02, 32.94], [3.62, 7.62, 32.89], [5.43, 6.24, 31.92], [3.61, 9.26, 31.08], [5.42, 10.62, 30.26], [3.62, 6.93, 30.13], [5.43, 8.31, 28.97], [3.61, 11.47, 28.29], [5.44, 10.27, 27.47], [3.61, 7.42, 27.26], [5.43, 6.17, 26.36]], "largest_force_eV_per_A": 0.015}, "notes_on_the_results": {"warnings": ["The Fermi level has reached r²SCAN's own conduction band, whose carriers hold it back, so the barriers are less sure. The edges are read just behind the relaxed atoms."]}, "run_times": ["structure search with the learned potential PET-MAD and D3 (300 atoms): 749 s on 16 vCPUs (AMD EPYC).", "r²SCAN+rVV10 potentials and edges of a bulk crystal in our DFT code (30 atoms): 14 s on 16 vCPUs (Intel Xeon).", "HSE06 band edges of a bulk crystal in our DFT code (30 atoms): 16 s on 60 vCPUs (AMD EPYC).", "r²SCAN+rVV10 relaxation of a slab in our DFT code, 3 runs (120 to 300 atoms): 147 to 1,911 s each on 16 vCPUs (AMD EPYC, Intel Xeon).", "r²SCAN+rVV10 single point of a slab in our DFT code (300 atoms): 435 s on 60 vCPUs (Intel Xeon).", "r²SCAN+rVV10 single point of a slab in our DFT code, 2 runs (120 to 180 atoms): 103 to 395 s each on 16 vCPUs (AMD EPYC, Intel Xeon)."]}